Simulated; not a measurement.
{"capacitor": "A film of wurtzite AlN (0001), 8 cation planes thick, at the polar bulk's lattice, between Hf-ended HfN(111) electrodes", "model": "It's a periodic stack at 0 K, which starts as one domain with abrupt, coherent interfaces, though the search may move their outermost anions. One slab of the electrode joins the film's top to the next image's bottom, which shorts the capacitor. The cell's area is 8.3 Å², each plane has 1 of the film's cations, and the electrodes are strained onto it. Unless a change is named, the film starts stoichiometric, in whole bilayers. Polarisation is counted from the flat, layered form's, so it points to the metal-polar face.", "method": "Plane-wave PAW DFT in VASP 6.6.1 at 520 eV, with 16 irreducible k-points, Gaussian smearing of 0.15 eV and no spin. For each face the learned potential PET-MAD proposed structures, from a basin-hopping search of the registry and the outermost atoms' places, at one orientation of the electrode. Where it found several low ones, they were ranked by three DFT steps each, in a film of 6 cation planes whose middle was held as in the bulk. The whole stack's atoms and its third cell vector were then relaxed in r²SCAN+rVV10, with PET-MAD proposing the steps. Every other method is a single point on that structure. A barrier is the distance from the Fermi level to the film's band edge, extrapolated to its outermost cations along the straight line of the electrostatic potential at its middle's atoms, whose slope is the field. In a polar (001) fluorite that line is fitted with a tail from each face, which falls to 31% a plane, so its field is the one that the middle would have without the faces' distortions. r²SCAN+rVV10's edges are those of a crystal that repeats the film's middle, on a Γ-centred mesh and without spin–orbit coupling. Each other method's edges are those, moved by its difference from r²SCAN+rVV10 in the bulk. r²SCAN+rVV10, PBEsol, LDA and RPBE, whose gaps are too small, are each self-consistent in the whole stack, as is TASK, whose gap is wider. The values with HSE06's edges keep r²SCAN+rVV10's potential and Fermi level in the stack. Here HSE06 is also self-consistent in the whole stack, electrode included, on a coarser mesh of 6 irreducible k-points. Its difference from r²SCAN+rVV10 on that mesh is added to r²SCAN+rVV10's values on the usual one. A hybrid isn't reliable in metals, so neither HSE06 value is a reference for the other. As a second code, Quantum ESPRESSO 7.5 repeats PBEsol on the same structure and k-points, with PseudoDojo's norm-conserving pseudopotentials at 84 Ry.", "known_errors": "These ideal interfaces miss our marks against measured ones, which are rough, oxidised and full of defects. Our 52 barriers with HSE06's edges are a mean of 0.6 eV (28%) off, counting three that we couldn't calculate as wholly wrong, and their changes between electrodes 0.47 eV (94%), with 71% of signs right. In GaN the Fermi level always came out too near the valence band, by up to 1.2 eV. In our own tests, HSE06 in the whole stack differed from its edges alone by a mean of 0.15 eV, and by up to 0.7 (25%). An electrode twice as thick moved two stacks' barriers by up to 0.07 eV (3%), and Quantum ESPRESSO matched VASP's PBEsol barriers to a mean of 0.01 eV (under 1%). Faces of nearly the same energy can have very different barriers, and the search can miss a lower one. Between HfO₂, Hf₀.₅Zr₀.₅O₂ and ZrO₂ on one electrode, beyond the usual shift between those films, 30% of the barriers differed by over 0.25 eV (14% of their mean), and the worst by 2.5 eV, which can reverse the change on switching. So such a difference may come from the face that was found, and not from the film or electrode.", "numerical_checks": "The relaxation took 5 DFT points, and left a largest force of 0.018 eV/Å. A single point with spin ended with no moment over 0.05 µB. A finer k-mesh moves PBEsol's barriers by up to 0.020 eV (0.5% of its gap), and the voltage across the film from 1.529 to 1.498 V (by 2%).", "the_film's_bulk": {"lattice": "stress-free", "atoms_in_its_cell": 4, "that_cell's_r²SCAN+rVV10_edges_A": [3.101, 3.101, 4.968], "angles_deg": [90.0, 90.0, 120.0], "gaps_eV": {"r²SCAN+rVV10": 4.93, "PBEsol": 4.22, "LDA": 4.32, "RPBE": 4.34, "TASK": 6.01, "HSE06": 5.67}, "the_polar_phase's_r²SCAN+rVV10_polarisation_across_the_film_uC_per_cm2": 135.2, "its_PBEsol_optical_permittivity": 4.7}, "the_electrodes": {"crystal": "rock-salt HfN", "face": "Hf-ended HfN(111)", "r²SCAN+rVV10_bulk_a_b_c_A": [4.513, 4.513, 4.513], "principal_strains_to_fit_the_film_percent": [-2.8, -2.8], "atomic_planes": 7, "atoms_in_its_first_plane": {"Hf": 1}}, "outcome_polarised_upwards": "It stays polar, with 103% of the bulk's polarisation across its middle.", "barriers_at_the_bottom_and_top_eV": {"HSE06's edges on r²SCAN+rVV10's line-up": {"for_electrons": [0.75, 2.39], "for_holes": [4.96, 3.32]}, "r²SCAN+rVV10": {"for_electrons": [0.65, 2.29], "for_holes": [4.31, 2.67]}, "PBEsol": {"for_electrons": [0.37, 1.89], "for_holes": [3.89, 2.36]}, "LDA": {"for_electrons": [0.45, 1.99], "for_holes": [3.91, 2.37]}, "RPBE": {"for_electrons": [0.41, 1.97], "for_holes": [3.96, 2.41]}, "TASK": {"for_electrons": [1.27, 3.0], "for_holes": [4.78, 3.05]}, "HSE06 in the whole stack": {"for_electrons": [0.8, 2.53], "for_holes": [4.91, 3.18]}, "PBEsol in Quantum ESPRESSO": {"for_electrons": [0.35, 1.88], "for_holes": [3.89, 2.36]}}, "upward_field_in_the_film_MV_per_cm": {"r²SCAN+rVV10": 9.4, "PBEsol": 8.8, "LDA": 8.8, "RPBE": 8.9, "TASK": 9.9, "HSE06 in the whole stack": 9.9, "PBEsol in Quantum ESPRESSO": 8.8}, "barriers_on_the_coarser_mesh_eV": {"r²SCAN+rVV10": {"for_electrons": [0.63, 2.34], "for_holes": [4.34, 2.63]}, "HSE06": {"for_electrons": [0.77, 2.57], "for_holes": [4.94, 3.13]}}, "run_times": ["search for an interface's structure with the learned potential PET-MAD, 2 runs (15 atoms): 46 to 48 s each on 32 vCPUs (AMD EPYC).", "first relaxation of a capacitor with the learned potential PET-MAD, 4 runs (19 to 23 atoms): 14 to 21 s each on 8 vCPUs (AMD EPYC).", "PBEsol single points of a capacitor, and of a crystal that repeats its film's middle, in Quantum ESPRESSO (23 atoms): 112 s on 32 vCPUs (Intel Xeon)."]}